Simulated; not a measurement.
{"formula": "Ca2AsAt", "space_group": "R-3m", "property": "band gap", "method": {"name": "HSE06, without phonons or spin–orbit coupling, but for the values that name the coupling", "program": "dft", "known_error": "We have no test against measurement on compounds of Po or At, and in our tests on 56 of Tl, Pb or Bi, HSE06 without spin–orbit coupling missed the measured gap by 0.5 eV on average, and was usually too wide."}, "notes": ["The change that spin–orbit coupling makes to the gap is from HSE06 made self-consistent with it.", "In our tests on 16 gaps under 4 eV, HSE06 with the coupling was 0.2 eV narrower than measured on average, and it can be 1 eV narrower in an ionic crystal.", "Coordinates of k are in the reciprocal axes of the conventional cell.", "The remaining notes are on the crystal's structure and ground state.", "Nearly all the compounds of At from which the hull is built are copies of like elements' compounds, so a missing competing phase is likelier than usual.", "Spin–orbit coupling, left out unless a result names it, is strong in At. In our r²SCAN tests it raised four astatides' formation energies by 0.2 eV per At atom, lowered KAtF₄'s by as much, and narrowed the astatides' gaps by up to 0.9 eV."], "structure": {"cell": {"a": 4.397, "c": 22.649}, "sites": [["Ca", "6c", 0, 0, 0.2703], ["As", "3a", 0, 0, 0], ["At", "3b", 0, 0, 0.5]], "relaxed_in": "r²SCAN+rVV10", "starting_structure": "a guess, made by putting other elements into another crystal's structure, with its cell estimated from like compounds, by learned potentials and a fit to DFT's volumes"}, "values": {"band_gap_eV": 2.28, "gap_type": "indirect", "valence_top_at": "Γ", "conduction_bottom_at": "zone-boundary point k = (0, 0.5, 1)", "least_direct_gap_eV": 2.38, "least_direct_gap_at": "Γ", "band_gap_with_spin_orbit_eV": 2.08, "least_direct_gap_with_spin_orbit_eV": 2.19}, "ground_state": {"method": "r²SCAN+rVV10", "program": "dft", "energy_above_hull_meV_per_atom": 0, "band_gap_eV": 1.9, "band_gap_with_spin_orbit_eV": 1.72, "magnetic_order": "none"}, "run_times": {"this_property": ["HSE06 single point with band energies (4 atoms, 81 k-points, bands at 4 k-points): 16 s on 16 vCPUs (Intel Xeon).", "HSE06 single point (4 atoms, 32 k-points): 7 s on 16 vCPUs (Intel Xeon).", "HSE06+SOC single point (4 atoms, 32 k-points): 29 s on 16 vCPUs (Intel Xeon).", "Together these used 14 vCPU-minutes."]}}